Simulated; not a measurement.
{"formula": "Y3Ni4Zn7", "space_group": "C2/m", "property": "plasma frequency and Fermi velocity", "method": {"name": "r²SCAN", "program": "The DFT code and BoltzTraP2 26.3.1", "known_error": "In our tests on 28 metals, its plasma frequencies missed the measured ones by 13% in the median and were mostly too high, most of all in the magnets Fe and FeSn, at 1.7 and 2.6 times the measured."}, "notes": ["BoltzTraP2 interpolated the bands from 1960 irreducible k-points. The sums over the Fermi surface are at 300 K, without spin–orbit coupling. The plasma frequency is Drude's, unscreened. All electrons are taken to have one mean free path λ, which isn't calculated. Correlations that make electrons heavier are left out."], "structure": {"cell": {"a": 14.576, "b": 4.198, "c": 8.811, "beta": 123.36}, "sites": [["Y", "2a", 0, 0, 0], ["Y", "4i", 0.3037, 0, 0.2984], ["Ni", "4i", 0.114, 0, 0.8286], ["Ni", "4i", 0.3226, 0, 0.6912], ["Zn", "2c", 0, 0, 0.5], ["Zn", "4i", 0.1365, 0, 0.4076], ["Zn", "4i", 0.3223, 0, 0.9757], ["Zn", "4i", 0.4962, 0, 0.716]], "relaxed_in": "r²SCAN", "starting_structure": "a guess, made by putting other elements into a known structure and scaling its cell"}, "values": {"plasma_frequency_eV": 3.61, "rms_fermi_velocity_1e5_m_per_s": 4.04, "resistivity_times_mean_free_path_1e-16_ohm_m2": 16.6, "lowest_plasma_frequency_eV": 2.79, "highest_plasma_frequency_eV": 4.68, "resistivity_times_mean_free_path_along_best_axis_1e-16_ohm_m2": 10.4, "resistivity_times_mean_free_path_along_worst_axis_1e-16_ohm_m2": 24.6}, "ground_state": {"method": "r²SCAN", "program": "dft", "energy_above_hull_meV_per_atom": 36, "magnetic_order": "none"}, "notes_on_the_results": {"notes": ["The plasma frequency is 4.68 eV along b, 3.07 at 15° from the normal to the bc plane and 2.79 at 15° from c, with a root mean square of 3.61. On their own k-mesh, these sums have 0.49 states per eV and atom at the Fermi level.", "The resistivity times λ is 10.4 × 10⁻¹⁶ Ω m² along b, 22.8 at 8° from the normal to the bc plane and 24.6 at 8° from c, with a harmonic mean of 16.6."]}, "run_times": {"this_property": ["r²SCAN single point with band energies, 8 runs (14 atoms, 225 k-points): from 15 s (bands at 104 k-points) to 44 s (bands at 980 k-points) on 16 vCPUs (AMD EPYC), summing to 4.1 min.", "BoltzTraP2, band interpolation and Boltzmann transport, 4 runs (14 atoms): from 4 s (8 bands, 104 irreducible k-points) to 19 s (9 bands, 1,960 irreducible k-points) on 4 vCPUs (AMD EPYC), summing to 33 s.", "Together these used 68 vCPU-minutes."]}}